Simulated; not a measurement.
{"formula": "BeS", "space_group": "R3m", "property": "elastic stiffness", "method": {"name": "r²SCAN, from the stresses under strains of about 1% with the atoms relaxed, at 0 K", "program": "dft", "known_error": "In our tests of r²SCAN on semiconductors and insulators without moments, the bulk modulus was typically 6% from the measured one (167 crystals), and the shear modulus 4%, mostly too high (57)."}, "notes": ["The constants are the independent ones, in Voigt's notation, with x along a and y in the plane of a and b.", "The first three moduli are a polycrystal's, as Hill's means of Reuss's and Voigt's bounds, and they give the sound speeds and the Debye temperature. The hydrostatic bulk modulus is a single crystal's, in the limit of zero pressure. The minimum conductivity is Cahill's estimate of what vibrations alone would carry in the same solid fully disordered, at high temperature, and isn't the crystal's.", "An elastically stable crystal can still have unstable vibrations.", "The remaining notes are on the crystal's structure and ground state.", "The gap in r²SCAN is typically 20 to 30% too narrow, by our tests."], "structure": {"cell": {"a": 3.442, "c": 168.762}, "sites": [["Be", "3a", 0, 0, 0], ["Be", "3a", 0, 0, 0.0334], ["Be", "3a", 0, 0, 0.0668], ["Be", "3a", 0, 0, 0.1168], ["Be", "3a", 0, 0, 0.1668], ["Be", "3a", 0, 0, 0.2167], ["Be", "3a", 0, 0, 0.2667], ["Be", "3a", 0, 0, 0.3167], ["Be", "3a", 0, 0, 0.3834], ["Be", "3a", 0, 0, 0.4335], ["Be", "3a", 0, 0, 0.4834], ["Be", "3a", 0, 0, 0.5334], ["Be", "3a", 0, 0, 0.5834], ["Be", "3a", 0, 0, 0.6334], ["Be", "3a", 0, 0, 0.6834], ["Be", "3a", 0, 0, 0.7501], ["Be", "3a", 0, 0, 0.8001], ["Be", "3a", 0, 0, 0.8501], ["Be", "3a", 0, 0, 0.9001], ["Be", "3a", 0, 0, 0.95], ["S", "3a", 0, 0, 0.0125], ["S", "3a", 0, 0, 0.0459], ["S", "3a", 0, 0, 0.0793], ["S", "3a", 0, 0, 0.1293], ["S", "3a", 0, 0, 0.1793], ["S", "3a", 0, 0, 0.2292], ["S", "3a", 0, 0, 0.2792], ["S", "3a", 0, 0, 0.3292], ["S", "3a", 0, 0, 0.396], ["S", "3a", 0, 0, 0.446], ["S", "3a", 0, 0, 0.4959], ["S", "3a", 0, 0, 0.5459], ["S", "3a", 0, 0, 0.5959], ["S", "3a", 0, 0, 0.6458], ["S", "3a", 0, 0, 0.6959], ["S", "3a", 0, 0, 0.7626], ["S", "3a", 0, 0, 0.8126], ["S", "3a", 0, 0, 0.8626], ["S", "3a", 0, 0, 0.9125], ["S", "3a", 0, 0, 0.9625]], "relaxed_in": "r²SCAN", "starting_structure": "a guess, made by putting other elements into another crystal's structure, and relaxing or resizing it with learned potentials"}, "values": {"bulk_modulus_GPa": 97.5, "shear_modulus_GPa": 70.0, "young_modulus_GPa": 169, "poisson_ratio": 0.21, "elastically_stable": true, "elastic_constants_GPa": {"C11": 200, "C12": 53.2, "C13": 39.0, "C33": 215, "C44": 62.3, "C14": 13.8}, "density_g_per_cm3": 2.36, "hydrostatic_bulk_modulus_GPa": 97.5, "bulk_modulus_bounds_GPa": [97.5, 97.5], "shear_modulus_bounds_GPa": [68.1, 71.8], "universal_anisotropy_index": 0.27, "bulk_over_shear_modulus": 1.39, "young_moduli_along_x_y_z_GPa": [177, 177, 203], "linear_compressibilities_along_x_y_z_per_TPa": [3.43, 3.43, 3.41], "longitudinal_sound_speed_km_per_s": 8.98, "transverse_sound_speed_km_per_s": 5.44, "mean_sound_speed_km_per_s": 6.01, "debye_temperature_K": 735, "minimum_lattice_thermal_conductivity_W_per_m_K": 1.9}, "measured": ["Measured on BeS (F-43m): bulk modulus 105 GPa.", "Measured on BeS (ZnS type, F-43m): density 2.36 g/cm³.", "Measured on BeS (cubic, F-43m): density 2.36 g/cm³ (298 K)."], "ground_state": {"method": "r²SCAN", "program": "dft", "energy_above_hull_meV_per_atom": 0, "magnetic_order": "none"}, "run_times": {"this_property": ["r²SCAN relaxation in a fixed cell for the elastic constants, 5 runs (40 atoms, 100 k-points): from 19 s (1 step) to 74 s (3 steps) on 16 vCPUs (AMD EPYC), summing to 4.6 min."]}}